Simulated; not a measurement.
{"series": "Thermal ALD from Ru(tmm)(CO)3 and Al(CH3CH(CH2)CH3)3", "what_changes": "the film or its face", "about": "These values are gathered from the members' own records, and the series may have further members that aren't given here. A pair of members is compared in the methods that have both. The methods disagree on it if two put it in opposite orders, each by more than any stated margin, and it's otherwise too close to tell if one is within that margin. Signs are counted likewise. A percentage is null where the mean size is within the margin. Agreement between methods doesn't show that they're right.", "quantities": [{"quantity": "the lowest temperature at which one dose of the precursor by itself leaves a C atom a nm² in broken ligands, in K", "methods_and_checks": ["Our own mean-field simulations of thermal ALD on one face of the film, every 25 °C from 50 to 650 °C, with rate constants from plane-wave DFT: rev-vdW-DF2's structures and vibrations, and each functional's single points. Doses are 10 Pa of the precursor for 2 s and 100 Pa of each co-reactant for 10 s. optB88-vdW is close kin to rev-vdW-DF2, and RPBE has no dispersion, which can give a molecule a false barrier to landing. The model has only the film's own surface and buries free carbon only where a quantity says so, so it can miss the decomposition that ends a real window. It assumes that by-products never return, so that an uphill cycle can run, that a dose of Si or B limits itself, and that just one layer of a compound film can react in a cycle, and mixes freely. It also assumes that H and a co-reactant's own species don't crowd the precursor's, though in DFT's layers they do. Many windows rest on that, so a note gives rev-vdW-DF2's value with shared crowding where it differs. Each cycle has its own list of steps, whose choice can change a carbon-bearing precursor's growth hundreds of times, and decide whether there is any. A full layer can jam, since a step's products need their whole size in it, which can give a false lack of growth. Growth can be very sensitive to those sizes: making one residue 7% smaller cut one cycle's a hundredfold, and giving fragments that differ only in H their own sizes, in place of one, moved some onsets by over 200 K, in several functionals alike. Growth counts as the film's where it's near its composition, the precursor doesn't go on depositing with its residues, and no one foreign solid stays favoured, with over one atom a nm² of its foreign elements on the face, through all the doses (in unlimited growth, the precursor's) of the last cycle, or of most of the last ones where they swing. One usually is after some dose, so a real film may be impure. Growth doesn't count as self-limited where a longer dose of the precursor, or of a co-reactant with Al or Zn, was found to raise the deposit steeply, to several layers. All four functionals put every checked deposition from a halide, a carbonyl or RuO4 too far uphill, by about half of its enthalpy's mean size, so a lack of growth, or etching, may be false even where they agree. This model missed our pass mark against published processes (70% of each outcome right, and temperatures within 50 K, better than guessing their median and 75% in order). So did an earlier version, whose cases guided its changes. It ran at its own doses, on flat faces, and is fitted to no case, but wasn't built blind to any. Growth counted, self-limited or not, at any temperature that the paper tried, unless one foreign solid stayed favoured. The figures are rev-vdW-DF2's. Its new cases are too few for a pass. Of 6 processes that grew the metal, it grew it in 3, but all of those are just old cases with one more dose. In 6 that grew an oxide or a nitride, it grew no metal, but nothing else either. For 7 precursors, its temperatures of decomposition were a mean 219 K from the published ones (42% of the absolute temperature; +162 K with its sign), or 120 K (23%; +40 K) if their carbon can become graphite, against 85 K for guessing their median. Many of the published ones are only upper bounds, and one is disputed. On the old cases, which are no test of the changes, it grew the metal in 19 of the 24 that did (RPBE in 4, and rev-vdW-DF2 in 2 if every adsorbate crowds every other), and wrongly in 3 of the 11 that didn't. It was off by 78 K (16%; +58 K) in 18 lowest reported temperatures of growth, against 47 K for guessing, and by 267 K (50%; +255 K) in 8 of decomposition, or 126 K (24%; +37 K) with graphite, against 86 K. Temperatures outside 50 to 650 °C count as those ends, and without graphite 9 of the 15 precursors didn't decompose below 650 °C. Most of the processes that grew the metal burn the ligands of Ru, Rh or Ir, and none confirms the model's growth from a chloride, or of a silicide or an aluminide. The model also missed our pass mark on published processes for Co, Cu, Ni, Pt, W and four nitrides, with no silicide or aluminide among them. They were listed beforehand, but the model was then changed after runs on closely related cycles, and a few weren't calculated. In rev-vdW-DF2 it grew the metal in 13 of 15 that did (7 if every adsorbate crowds every other, and 4 in RPBE), though two of those were only a Cu precursor's own decomposition. The count stayed at 13 until more of nitrogen's steps were added, which made it 14, but that came after these results had been seen, so the gain is no test. It grew the metal in just 2 of 12 more that had been set aside as poorer tests. It grew a conducting nitride in 2 of 10 that did, and only from 450 °C. Of 28 that gave an oxide, another nitride or nothing, it wrongly grew the conductor in 11 (4 with that crowding), and nothing in 14. With O₂ or O₃ as the only co-reactant, all 12 processes of Co, Cu, Ni and W really gave oxides, but it gave the metal in 7. It was off by a mean 122 K (23% of the absolute temperature; +89 K with its sign) in 11 lowest reported temperatures of growth, most of all on the nitrides, against 79 K for guessing their median. In 11 temperatures of decomposition, many only bounds and none on Cu or Ni, it was off by 264 K (51%; +264 K), or 135 K (26%; +84 K) with graphite, against 66 K. Those figures count as 650 °C the 2 that didn't grow below that, and the 7 that didn't decompose (1 with graphite)."], "members": [{"member": "RuAl(100)", "note": "None up to 923 K in RPBE. With shared crowding, 673 K. Any metal from the precursor by itself grows at this compound face's rates, though it would soon cover the face, so such growth may be false. The precursor's carbon has no sink in the model's main runs, so any that stays shuts the face, and limits the growth by assumption. A lack of deposition by the precursor alone, or a window's upper end, is therefore no sign that it's stable. In the other limit, if its carbon can also become graphite with no barrier, which may be too easy, the precursor alone first goes on depositing at 400 °C in rev-vdW-DF2. Only bare C atoms and chains become graphite, so any other fragments can jam the face, and delay that by over 100 K.", "rev-vdW-DF2": 648.0, "r²SCAN+rVV10": 698.0, "optB88-vdW": 648.0}, {"member": "RuAl(110)", "note": "Perhaps lower in rev-vdW-DF2, r²SCAN+rVV10, optB88-vdW and RPBE. The precursor's carbon has no sink in the model's main runs, so any that stays shuts the face, and limits the growth by assumption. A lack of deposition by the precursor alone, or a window's upper end, is therefore no sign that it's stable. In the other limit, if its carbon can also become graphite with no barrier, which may be too easy, the precursor alone first goes on depositing at 150 °C in rev-vdW-DF2. Only bare C atoms and chains become graphite, so any other fragments can jam the face, and delay that by over 100 K.", "rev-vdW-DF2": 323.0, "r²SCAN+rVV10": 323.0, "optB88-vdW": 323.0, "RPBE": 323.0}], "agreement": {"margin": 25.0, "all methods but RPBE": {"on_each_member's_sign": {"agree": 2, "disagree": 0}, "on_each_pair's_order": {"agree": 1, "disagree": 0}}, "all methods": {"on_each_member's_sign": {"agree": 2, "disagree": 0}, "on_each_pair's_order": {"agree": 1, "disagree": 0}}, "r²SCAN+rVV10 against rev-vdW-DF2": {"on_each_member's_sign": {"agree": 2, "disagree": 0}, "on_each_pair's_order": {"agree": 1, "disagree": 0}, "mean_difference": 25.0, "mean_absolute_difference_as_percent_of_the_mean_size": 5.1, "mean_absolute_difference_in_changes_between_members_as_percent_of_their_mean_size": 15.4}, "optB88-vdW against rev-vdW-DF2": {"on_each_member's_sign": {"agree": 2, "disagree": 0}, "on_each_pair's_order": {"agree": 1, "disagree": 0}, "mean_difference": 0.0, "mean_absolute_difference_as_percent_of_the_mean_size": 0.0, "mean_absolute_difference_in_changes_between_members_as_percent_of_their_mean_size": 0.0}}}, {"quantity": "the lowest temperature at which the precursor by itself goes on depositing if its carbon can also become graphite with no barrier, in K", "methods_and_checks": ["Our own mean-field simulations of thermal ALD on one face of the film, every 25 °C from 50 to 650 °C, with rate constants from plane-wave DFT: rev-vdW-DF2's structures and vibrations, and each functional's single points. Doses are 10 Pa of the precursor for 2 s and 100 Pa of each co-reactant for 10 s. optB88-vdW is close kin to rev-vdW-DF2, and RPBE has no dispersion, which can give a molecule a false barrier to landing. The model has only the film's own surface and buries free carbon only where a quantity says so, so it can miss the decomposition that ends a real window. It assumes that by-products never return, so that an uphill cycle can run, that a dose of Si or B limits itself, and that just one layer of a compound film can react in a cycle, and mixes freely. It also assumes that H and a co-reactant's own species don't crowd the precursor's, though in DFT's layers they do. Many windows rest on that, so a note gives rev-vdW-DF2's value with shared crowding where it differs. Each cycle has its own list of steps, whose choice can change a carbon-bearing precursor's growth hundreds of times, and decide whether there is any. A full layer can jam, since a step's products need their whole size in it, which can give a false lack of growth. Growth can be very sensitive to those sizes: making one residue 7% smaller cut one cycle's a hundredfold, and giving fragments that differ only in H their own sizes, in place of one, moved some onsets by over 200 K, in several functionals alike. Growth counts as the film's where it's near its composition, the precursor doesn't go on depositing with its residues, and no one foreign solid stays favoured, with over one atom a nm² of its foreign elements on the face, through all the doses (in unlimited growth, the precursor's) of the last cycle, or of most of the last ones where they swing. One usually is after some dose, so a real film may be impure. Growth doesn't count as self-limited where a longer dose of the precursor, or of a co-reactant with Al or Zn, was found to raise the deposit steeply, to several layers. All four functionals put every checked deposition from a halide, a carbonyl or RuO4 too far uphill, by about half of its enthalpy's mean size, so a lack of growth, or etching, may be false even where they agree. This model missed our pass mark against published processes (70% of each outcome right, and temperatures within 50 K, better than guessing their median and 75% in order). So did an earlier version, whose cases guided its changes. It ran at its own doses, on flat faces, and is fitted to no case, but wasn't built blind to any. Growth counted, self-limited or not, at any temperature that the paper tried, unless one foreign solid stayed favoured. The figures are rev-vdW-DF2's. Its new cases are too few for a pass. Of 6 processes that grew the metal, it grew it in 3, but all of those are just old cases with one more dose. In 6 that grew an oxide or a nitride, it grew no metal, but nothing else either. For 7 precursors, its temperatures of decomposition were a mean 219 K from the published ones (42% of the absolute temperature; +162 K with its sign), or 120 K (23%; +40 K) if their carbon can become graphite, against 85 K for guessing their median. Many of the published ones are only upper bounds, and one is disputed. On the old cases, which are no test of the changes, it grew the metal in 19 of the 24 that did (RPBE in 4, and rev-vdW-DF2 in 2 if every adsorbate crowds every other), and wrongly in 3 of the 11 that didn't. It was off by 78 K (16%; +58 K) in 18 lowest reported temperatures of growth, against 47 K for guessing, and by 267 K (50%; +255 K) in 8 of decomposition, or 126 K (24%; +37 K) with graphite, against 86 K. Temperatures outside 50 to 650 °C count as those ends, and without graphite 9 of the 15 precursors didn't decompose below 650 °C. Most of the processes that grew the metal burn the ligands of Ru, Rh or Ir, and none confirms the model's growth from a chloride, or of a silicide or an aluminide. The model also missed our pass mark on published processes for Co, Cu, Ni, Pt, W and four nitrides, with no silicide or aluminide among them. They were listed beforehand, but the model was then changed after runs on closely related cycles, and a few weren't calculated. In rev-vdW-DF2 it grew the metal in 13 of 15 that did (7 if every adsorbate crowds every other, and 4 in RPBE), though two of those were only a Cu precursor's own decomposition. The count stayed at 13 until more of nitrogen's steps were added, which made it 14, but that came after these results had been seen, so the gain is no test. It grew the metal in just 2 of 12 more that had been set aside as poorer tests. It grew a conducting nitride in 2 of 10 that did, and only from 450 °C. Of 28 that gave an oxide, another nitride or nothing, it wrongly grew the conductor in 11 (4 with that crowding), and nothing in 14. With O₂ or O₃ as the only co-reactant, all 12 processes of Co, Cu, Ni and W really gave oxides, but it gave the metal in 7. It was off by a mean 122 K (23% of the absolute temperature; +89 K with its sign) in 11 lowest reported temperatures of growth, most of all on the nitrides, against 79 K for guessing their median. In 11 temperatures of decomposition, many only bounds and none on Cu or Ni, it was off by 264 K (51%; +264 K), or 135 K (26%; +84 K) with graphite, against 66 K. Those figures count as 650 °C the 2 that didn't grow below that, and the 7 that didn't decompose (1 with graphite)."], "members": [{"member": "RuAl(100)", "note": "With shared crowding, 698 K. Any metal from the precursor by itself grows at this compound face's rates, though it would soon cover the face, so such growth may be false. The precursor's carbon has no sink in the model's main runs, so any that stays shuts the face, and limits the growth by assumption. A lack of deposition by the precursor alone, or a window's upper end, is therefore no sign that it's stable. In the other limit, if its carbon can also become graphite with no barrier, which may be too easy, the precursor alone first goes on depositing at 400 °C in rev-vdW-DF2. Only bare C atoms and chains become graphite, so any other fragments can jam the face, and delay that by over 100 K.", "rev-vdW-DF2": 673.0, "r²SCAN+rVV10": 698.0, "optB88-vdW": 698.0, "RPBE": 823.0}, {"member": "RuAl(110)", "note": "With shared crowding, 448 K. The precursor's carbon has no sink in the model's main runs, so any that stays shuts the face, and limits the growth by assumption. A lack of deposition by the precursor alone, or a window's upper end, is therefore no sign that it's stable. In the other limit, if its carbon can also become graphite with no barrier, which may be too easy, the precursor alone first goes on depositing at 150 °C in rev-vdW-DF2. Only bare C atoms and chains become graphite, so any other fragments can jam the face, and delay that by over 100 K.", "rev-vdW-DF2": 423.0, "r²SCAN+rVV10": 423.0, "optB88-vdW": 423.0, "RPBE": 423.0}], "agreement": {"margin": 25.0, "all methods but RPBE": {"on_each_member's_sign": {"agree": 2, "disagree": 0}, "on_each_pair's_order": {"agree": 1, "disagree": 0}}, "all methods": {"on_each_member's_sign": {"agree": 2, "disagree": 0}, "on_each_pair's_order": {"agree": 1, "disagree": 0}}, "r²SCAN+rVV10 against rev-vdW-DF2": {"on_each_member's_sign": {"agree": 2, "disagree": 0}, "on_each_pair's_order": {"agree": 1, "disagree": 0}, "mean_difference": 12.5, "mean_absolute_difference_as_percent_of_the_mean_size": 2.3, "mean_absolute_difference_in_changes_between_members_as_percent_of_their_mean_size": 10.0}, "optB88-vdW against rev-vdW-DF2": {"on_each_member's_sign": {"agree": 2, "disagree": 0}, "on_each_pair's_order": {"agree": 1, "disagree": 0}, "mean_difference": 12.5, "mean_absolute_difference_as_percent_of_the_mean_size": 2.3, "mean_absolute_difference_in_changes_between_members_as_percent_of_their_mean_size": 10.0}, "RPBE against rev-vdW-DF2": {"on_each_member's_sign": {"agree": 2, "disagree": 0}, "on_each_pair's_order": {"agree": 1, "disagree": 0}, "mean_difference": 75.0, "mean_absolute_difference_as_percent_of_the_mean_size": 13.7, "mean_absolute_difference_in_changes_between_members_as_percent_of_their_mean_size": 60.0}}}, {"quantity": "the width of the film's window of self-limited growth up to 400 °C, in K (25 for each temperature in it)", "methods_and_checks": ["Our own mean-field simulations of thermal ALD on one face of the film, every 25 °C from 50 to 650 °C, with rate constants from plane-wave DFT: rev-vdW-DF2's structures and vibrations, and each functional's single points. Doses are 10 Pa of the precursor for 2 s and 100 Pa of each co-reactant for 10 s. optB88-vdW is close kin to rev-vdW-DF2, and RPBE has no dispersion, which can give a molecule a false barrier to landing. The model has only the film's own surface and buries free carbon only where a quantity says so, so it can miss the decomposition that ends a real window. It assumes that by-products never return, so that an uphill cycle can run, that a dose of Si or B limits itself, and that just one layer of a compound film can react in a cycle, and mixes freely. It also assumes that H and a co-reactant's own species don't crowd the precursor's, though in DFT's layers they do. Many windows rest on that, so a note gives rev-vdW-DF2's value with shared crowding where it differs. Each cycle has its own list of steps, whose choice can change a carbon-bearing precursor's growth hundreds of times, and decide whether there is any. A full layer can jam, since a step's products need their whole size in it, which can give a false lack of growth. Growth can be very sensitive to those sizes: making one residue 7% smaller cut one cycle's a hundredfold, and giving fragments that differ only in H their own sizes, in place of one, moved some onsets by over 200 K, in several functionals alike. Growth counts as the film's where it's near its composition, the precursor doesn't go on depositing with its residues, and no one foreign solid stays favoured, with over one atom a nm² of its foreign elements on the face, through all the doses (in unlimited growth, the precursor's) of the last cycle, or of most of the last ones where they swing. One usually is after some dose, so a real film may be impure. Growth doesn't count as self-limited where a longer dose of the precursor, or of a co-reactant with Al or Zn, was found to raise the deposit steeply, to several layers. All four functionals put every checked deposition from a halide, a carbonyl or RuO4 too far uphill, by about half of its enthalpy's mean size, so a lack of growth, or etching, may be false even where they agree. This model missed our pass mark against published processes (70% of each outcome right, and temperatures within 50 K, better than guessing their median and 75% in order). So did an earlier version, whose cases guided its changes. It ran at its own doses, on flat faces, and is fitted to no case, but wasn't built blind to any. Growth counted, self-limited or not, at any temperature that the paper tried, unless one foreign solid stayed favoured. The figures are rev-vdW-DF2's. Its new cases are too few for a pass. Of 6 processes that grew the metal, it grew it in 3, but all of those are just old cases with one more dose. In 6 that grew an oxide or a nitride, it grew no metal, but nothing else either. For 7 precursors, its temperatures of decomposition were a mean 219 K from the published ones (42% of the absolute temperature; +162 K with its sign), or 120 K (23%; +40 K) if their carbon can become graphite, against 85 K for guessing their median. Many of the published ones are only upper bounds, and one is disputed. On the old cases, which are no test of the changes, it grew the metal in 19 of the 24 that did (RPBE in 4, and rev-vdW-DF2 in 2 if every adsorbate crowds every other), and wrongly in 3 of the 11 that didn't. It was off by 78 K (16%; +58 K) in 18 lowest reported temperatures of growth, against 47 K for guessing, and by 267 K (50%; +255 K) in 8 of decomposition, or 126 K (24%; +37 K) with graphite, against 86 K. Temperatures outside 50 to 650 °C count as those ends, and without graphite 9 of the 15 precursors didn't decompose below 650 °C. Most of the processes that grew the metal burn the ligands of Ru, Rh or Ir, and none confirms the model's growth from a chloride, or of a silicide or an aluminide. The model also missed our pass mark on published processes for Co, Cu, Ni, Pt, W and four nitrides, with no silicide or aluminide among them. They were listed beforehand, but the model was then changed after runs on closely related cycles, and a few weren't calculated. In rev-vdW-DF2 it grew the metal in 13 of 15 that did (7 if every adsorbate crowds every other, and 4 in RPBE), though two of those were only a Cu precursor's own decomposition. The count stayed at 13 until more of nitrogen's steps were added, which made it 14, but that came after these results had been seen, so the gain is no test. It grew the metal in just 2 of 12 more that had been set aside as poorer tests. It grew a conducting nitride in 2 of 10 that did, and only from 450 °C. Of 28 that gave an oxide, another nitride or nothing, it wrongly grew the conductor in 11 (4 with that crowding), and nothing in 14. With O₂ or O₃ as the only co-reactant, all 12 processes of Co, Cu, Ni and W really gave oxides, but it gave the metal in 7. It was off by a mean 122 K (23% of the absolute temperature; +89 K with its sign) in 11 lowest reported temperatures of growth, most of all on the nitrides, against 79 K for guessing their median. In 11 temperatures of decomposition, many only bounds and none on Cu or Ni, it was off by 264 K (51%; +264 K), or 135 K (26%; +84 K) with graphite, against 66 K. Those figures count as 650 °C the 2 that didn't grow below that, and the 7 that didn't decompose (1 with graphite)."], "members": [{"member": "RuAl(100)", "note": "Any metal from the precursor by itself grows at this compound face's rates, though it would soon cover the face, so such growth may be false. The precursor's carbon has no sink in the model's main runs, so any that stays shuts the face, and limits the growth by assumption. A lack of deposition by the precursor alone, or a window's upper end, is therefore no sign that it's stable. In the other limit, if its carbon can also become graphite with no barrier, which may be too easy, the precursor alone first goes on depositing at 400 °C in rev-vdW-DF2. Only bare C atoms and chains become graphite, so any other fragments can jam the face, and delay that by over 100 K.", "rev-vdW-DF2": 0.0, "r²SCAN+rVV10": 0.0, "optB88-vdW": 0.0, "RPBE": 0.0}, {"member": "RuAl(110)", "note": "The precursor's carbon has no sink in the model's main runs, so any that stays shuts the face, and limits the growth by assumption. A lack of deposition by the precursor alone, or a window's upper end, is therefore no sign that it's stable. In the other limit, if its carbon can also become graphite with no barrier, which may be too easy, the precursor alone first goes on depositing at 150 °C in rev-vdW-DF2. Only bare C atoms and chains become graphite, so any other fragments can jam the face, and delay that by over 100 K.", "rev-vdW-DF2": 0.0, "r²SCAN+rVV10": 0.0, "optB88-vdW": 0.0, "RPBE": 0.0}], "agreement": {"margin": 25.0, "all methods but RPBE": {"on_each_member's_sign": {"agree": 0, "disagree": 0, "too_close_to_tell": 2}, "on_each_pair's_order": {"agree": 0, "disagree": 0, "too_close_to_tell": 1}}, "all methods": {"on_each_member's_sign": {"agree": 0, "disagree": 0, "too_close_to_tell": 2}, "on_each_pair's_order": {"agree": 0, "disagree": 0, "too_close_to_tell": 1}}, "r²SCAN+rVV10 against rev-vdW-DF2": {"on_each_member's_sign": {"agree": 0, "disagree": 0, "too_close_to_tell": 2}, "on_each_pair's_order": {"agree": 0, "disagree": 0, "too_close_to_tell": 1}, "mean_difference": 0.0, "mean_absolute_difference_as_percent_of_the_mean_size": null, "mean_absolute_difference_in_changes_between_members_as_percent_of_their_mean_size": null}, "optB88-vdW against rev-vdW-DF2": {"on_each_member's_sign": {"agree": 0, "disagree": 0, "too_close_to_tell": 2}, "on_each_pair's_order": {"agree": 0, "disagree": 0, "too_close_to_tell": 1}, "mean_difference": 0.0, "mean_absolute_difference_as_percent_of_the_mean_size": null, "mean_absolute_difference_in_changes_between_members_as_percent_of_their_mean_size": null}, "RPBE against rev-vdW-DF2": {"on_each_member's_sign": {"agree": 0, "disagree": 0, "too_close_to_tell": 2}, "on_each_pair's_order": {"agree": 0, "disagree": 0, "too_close_to_tell": 1}, "mean_difference": 0.0, "mean_absolute_difference_as_percent_of_the_mean_size": null, "mean_absolute_difference_in_changes_between_members_as_percent_of_their_mean_size": null}}}]}